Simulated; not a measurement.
{"formula": "La2AtBr5", "space_group": "Pm", "property": "Bader charges", "method": {"name": "r²SCAN+rVV10, with Bader's analysis of the density", "program": "our DFT code", "known_error": "In our tests on over 100 crystals, our DFT code's and VASP's mean charges of an element differed by 0.01 e in the median, and by about 0.3 e at most, in perchlorates, where our DFT code's match a calculation with all the electrons."}, "notes": ["A Bader charge is not an oxidation state: in a salt it's usually smaller, and in an alloy it also counts how the atoms share the space.", "Our own script averages the atoms' charges, and gives any maximum of the density on a bond between two like atoms of a non-metal or metalloid to those atoms.", "The values leave out spin–orbit coupling.", "The remaining notes are on the crystal's structure and ground state.", "Nearly all the compounds of At from which the hull is built are copies of like elements' compounds, so a missing competing phase is likelier than usual.", "Spin–orbit coupling, left out unless a result names it, is strong in At. In our r²SCAN tests it raised four astatides' formation energies by 0.2 eV per At atom, lowered KAtF₄'s by as much, and narrowed the astatides' gaps by up to 0.9 eV.", "The gap of a halide in r²SCAN+rVV10 is typically 25 to 35% too narrow, by our tests.", "With spin–orbit coupling a gap in r²SCAN+rVV10 is usually too narrow, so it needn't be nearer the real one than the gap without."], "values": {"mean_charges_e": {"La": 1.98, "At": -0.53, "Br": -0.69}, "mean_basin_volumes_Å3": {"La": 21.2, "At": 45.8, "Br": 33.4}}, "structure": {"cell": {"a": 7.896, "b": 4.532, "c": 8.208, "beta": 117}, "sites": [["La", "1a", 0, 0, 0], ["La", "1b", 0.342, 0.5, 0.6676], ["At", "1a", 0.4178, 0, 0.4026], ["Br", "1a", 0.0633, 0, 0.6292], ["Br", "1a", 0.5783, 0, 0.9394], ["Br", "1b", 0.2718, 0.5, 0.0094], ["Br", "1b", 0.7733, 0.5, 0.7396], ["Br", "1b", 0.9733, 0.5, 0.2477]], "relaxed_in": "r²SCAN+rVV10", "starting_structure": "a guess, made by putting other elements into another crystal's structure, with its cell estimated from like compounds, by learned potentials and a fit to DFT's volumes"}, "ground_state": {"method": "r²SCAN+rVV10", "program": "our DFT code", "energy_above_hull_meV_per_atom": 14, "magnetic_order": "none"}, "notes_on_the_results": {"notes": ["The basins leave out 2% of the cell, where the density is under 0.001 electrons per bohr³."]}, "run_times": {"this_property": ["Our DFT code, r²SCAN+rVV10 single point with Bader charges (8 atoms, 144 k-points): 41 s on 4 vCPUs (Intel Xeon)."]}}